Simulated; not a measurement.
{"reaction": "Cu(P(CH3)3)(acac) + AlH3 → CuH(P(CH3)3) + AlH2(acac)", "what": "Exchange of ligands in the gas: acac on Cu changes places with H on the Al of AlH3.", "abbreviations": {"acac": "acetylacetonate, C5H7O2"}, "about": "One reaction of two uncharged molecules in the gas. The first is a precursor for atomic layer or chemical vapour deposition, a fragment of one or the product of its earlier exchanges, and the other a co-reactant, etchant, by-product or radical that it may meet. Such reactions run where doses overlap, and are only analogues of those on a surface. The reaction was listed by rule, so the same pair may react faster in another way, and its molecules may never have been made. Each is taken as a monomer, though some, such as BH3 and many of Al's, dimerise. Formulas show which atoms are joined, and no multiple bonds.", "method": {"program": "PySCF 2.15.1, in Gaussian basis sets with density fitting. Elements beyond Kr have scalar-relativistic core potentials, and lighter ones no relativity.", "search": "The learned potential OrbMol-v2 searched each molecule's shapes, conformers and spins. It sought the path from random guesses with the bonds half made, and by drawing the free molecules together, and followed each saddle down on both sides. Isomers of one complex are taken to interconvert freely.", "structures": "The lowest few forms of each molecule and the lowest path's saddles were relaxed in ωB97X-D3(BJ), in def2-TZVP with def2-SVP on C and H. So were that path's intermediates, and the reactants' complex and the deepest one where the potential binds them by over 34 kJ/mol, in one whole spin. That functional also gave the harmonic vibrations (by finite differences), the dipoles, the Mayer bond orders and the Hirshfeld charges, whose free atoms are spherical, spin-restricted Hartree–Fock ones.", "energies": "Single points on those structures in def2-TZVPD, with no counterpoise correction. ωB97M-V is the main method, and each molecule has the spin that is lowest in it. Open shells are unrestricted, and so is a singlet saddle, pair's complex or molecule with a partly filled d shell, where ωB97X-D3(BJ) finds that lower. Those states were tested for stability only in that functional, from which the others start. The d⁰ molecules of Cr, Ru and Os were tested too, unless a doubt says otherwise, but are taken as open shells only where all four functionals prefer that by 8 kJ/mol or more, since exact exchange favours it. Other singlet molecules are restricted and untested. r²SCAN has no exact exchange, and usually puts barriers too low. Spin–orbit coupling is left out, but for the levels of free O, OH and halogen atoms, which are from separate first-order PBE0 runs in our DFT code.", "thermal_terms": "Ideal gases at 1 bar, of rigid rotors with unscaled harmonic vibrations, each in one conformer. The entropy of modes under about 100 cm⁻¹ is damped by Grimme's formula. All the methods share these terms.", "rates": "Transition-state theory from the free reactants over each saddle, with Eckart's tunnelling. That is in series with their meeting, as hard spheres 5 Å across, and with the products' parting, by detailed balance with such a meeting (or for a single product, with its falling apart at kT/h). They're forward rates, in the limit of high pressure, with any complex in a steady state. An error of 10 kJ/mol changes one eightfold at 300 °C. The shared entropies' error can be tenfold too, and isn't in the spread."}, "known_errors": ["Against measurements on small molecules, ωB97M-V missed three of our five marks. Its reaction enthalpies are off by 7 kJ/mol on average (8%) in 27 cases with no transition metal, which passed, and by 20 (24%) in 14 with one, which missed. Its 16 rates of abstraction are off threefold on average, which passed. Its 12 other rates are off twentyfold, and their changes between like cases by 106%, which missed. The worst are its only two of transition metals: Ti(NMe2)4 with NH3 is ten million times too slow, for no known reason, and Fe(CO)4 with H2, which changes spin, 20,000 times too fast. Its 20 activation energies are off by 7 kJ/mol (42%), which missed. In that order CCSD(T), which lacks that Ti case, is off by 6%, 16%, elevenfold, eightfold and 21%. Four more cases have no calculated rate. Nearly all the rates are of silanes and germanes, and none is of Mo, W, Ru, Rh or Ir, nor of an exchange between centres, a silylation, an addition to an oxo or a transfer of O.", "In 47 random cases with a rate, most of them small, a separate search from other random starts gave one over ten times higher in 1 (2%), by 300,000 times, and over ten times lower in 2.", "DFT refines only the potential's lowest saddle for a stage, unless that fails. "], "molecules": {"Cu(P(CH3)3)(acac)": {"spin": "singlet", "reacting_bonds": ["Cu–O 1.99 Å, order 0.41; summed over that group's 2 donor atoms, 0.83"], "charges_e": ["Cu +0.29"], "dipole_D": 3.92, "symmetry_number": 1}, "AlH3": {"spin": "singlet", "reacting_bonds": ["Al–H 1.59 Å, order 0.95"], "charges_e": ["Al +0.49"], "dipole_D": 0.0, "symmetry_number": 6}, "CuH(P(CH3)3)": {"spin": "singlet", "reacting_bonds": ["Cu–H 1.54 Å, order 0.95"], "charges_e": ["Cu +0.06"], "dipole_D": 7.26, "symmetry_number": 3}, "AlH2(acac)": {"spin": "singlet", "reacting_bonds": ["Al–O 1.84 Å, order 0.69; summed over that group's 2 donor atoms, 1.38"], "charges_e": ["Al +0.41"], "dipole_D": 5.37, "symmetry_number": 2}}, "reaction_enthalpy_at_298_K_kJ_mol": {"ωB97M-V": -138.4, "PW6B95-D3(BJ)": -140.0, "PBE0-D3(BJ)": -137.0, "r²SCAN-D4": -134.6, "range": "5.4 kJ/mol, 4% of their mean size", "signs": "agree"}, "of_which_zero_point_kJ_mol": 7.8, "reaction_entropy_at_298_K_J_mol_K": -3.4, "ωB97M-V_reaction_free_energy_at_1_bar_kJ_mol": {"100 °C": -137.9, "200 °C": -138.7, "300 °C": -139.7, "400 °C": -140.7}, "paths": [{"whole_spin": "singlet", "tries": 96, "path": "The lowest found. A lower one may exist.", "stages": [{"no_barrier": "On the potential the free reactants can fall together into an intermediate with both the old and the new bonds with no barrier. ωB97X-D3(BJ) single points at 18 places on that approach, from +4 to -191 kJ/mol over those molecules in their lowest spins, show none over 4 kJ/mol, though one between two of them wouldn't show, and that functional and basis tend to bind more than ωB97M-V does."}, {"saddle_between": "an intermediate with both the old and the new bonds and the products' complex, by descents on the potential, whose saddle is like this one", "imaginary_mode_cm-1": "115i", "enthalpy_over_the_free_reactants_at_298_K_kJ_mol": {"ωB97M-V": -159.9, "PW6B95-D3(BJ)": -168.4, "PBE0-D3(BJ)": -165.7, "r²SCAN-D4": -167.8, "range": "8.5 kJ/mol, 5% of their mean size", "signs": "agree"}, "of_which_zero_point_kJ_mol": 12.4, "entropy_at_298_K_J_mol_K": -169.5, "parting": ["Cu–O 2.36 Å, order 0.07", "Al–H 1.72 Å, order 0.59"], "forming": ["Cu–H 1.75 Å, order 0.36", "Al–O 1.81 Å, order 0.76; summed over that group's 2 donor atoms, 0.96"], "other_bonds_between_the_two": ["Cu–Al 2.37 Å, order 0.36", "Cu–H 1.76 Å, order 0.35"], "charge_on_the_first_reactants_atoms_e": 0.26, "structure_Å": "Cu 0.00 0.00 0.00; C 0.17 -1.08 5.85; H 1.06 -1.48 6.36; H -0.73 -1.63 6.19; H 0.02 -0.02 6.14; C 0.26 -1.18 4.35; O -0.78 -0.72 3.73; C 1.38 -1.73 3.75; H 2.20 -2.05 4.38; C 1.44 -1.96 2.34; C 2.70 -2.57 1.76; H 3.34 -3.04 2.51; H 3.27 -1.77 1.26; H 2.42 -3.31 0.99; O 0.51 -1.69 1.56; C 1.28 1.65 -2.71; H 1.83 1.56 -3.66; H 1.84 2.29 -2.02; H 0.30 2.12 -2.89; P 1.03 0.02 -1.93; C 2.71 -0.67 -1.87; H 2.67 -1.70 -1.49; H 3.32 -0.07 -1.17; H 3.19 -0.66 -2.86; C 0.25 -0.95 -3.27; H -0.75 -0.55 -3.47; H 0.15 -1.99 -2.94; H 0.85 -0.91 -4.19; Al -1.10 0.00 2.10; H 0.19 0.94 1.47; H -1.53 -0.62 0.56; H -2.34 0.94 2.49"}], "lowest_complexes_found": [{"what": "the products' complex", "enthalpy_over_the_free_reactants_at_298_K_kJ_mol": {"ωB97M-V": -211.4, "PW6B95-D3(BJ)": -215.0, "PBE0-D3(BJ)": -217.8, "r²SCAN-D4": -222.7, "range": "11.3 kJ/mol, 5% of their mean size", "signs": "agree"}, "entropy_at_298_K_J_mol_K": -151.3, "parting": ["Cu–O 3.50 Å, order 0.00", "Al–H 1.86 Å, order 0.42"], "forming": ["Cu–H 1.63 Å, order 0.51", "Al–O 1.85 Å, order 0.69; summed over that group's 2 donor atoms, 1.28"], "other_bonds_between_the_two": ["Cu–Al 2.40 Å, order 0.41", "Cu–H 1.66 Å, order 0.39"], "charge_on_the_first_reactants_atoms_e": 0.3}, {"what": "an intermediate with both the old and the new bonds", "enthalpy_over_the_free_reactants_at_298_K_kJ_mol": {"ωB97M-V": -163.5, "PW6B95-D3(BJ)": -167.2, "PBE0-D3(BJ)": -166.3, "r²SCAN-D4": -166.2, "range": "3.7 kJ/mol, 2% of their mean size", "signs": "agree"}, "entropy_at_298_K_J_mol_K": -162.6, "parting": ["Cu–O 2.01 Å, order 0.36; summed over that group's 2 donor atoms, 0.45", "Al–H 1.69 Å, order 0.65"], "forming": ["Cu–H 1.72 Å, order 0.35", "Al–O 1.84 Å, order 0.66"], "other_bonds_between_the_two": ["Cu–Al 2.56 Å, order 0.25"], "charge_on_the_first_reactants_atoms_e": 0.28}, {"what": "the reactants' complex", "enthalpy_over_the_free_reactants_at_298_K_kJ_mol": {"ωB97M-V": -148.8, "PW6B95-D3(BJ)": -152.6, "PBE0-D3(BJ)": -149.7, "r²SCAN-D4": -145.8, "range": "6.8 kJ/mol, 5% of their mean size", "signs": "agree"}, "entropy_at_298_K_J_mol_K": -155.6, "parting": ["Cu–O 1.99 Å, order 0.43; summed over that group's 2 donor atoms, 0.62", "Al–H 1.62 Å, order 0.88"], "forming": ["Cu–H 2.80 Å, order 0.02", "Al–O 1.88 Å, order 0.54"], "charge_on_the_first_reactants_atoms_e": 0.34}]}], "rates": {"°C": [100, 200, 300, 400], "log10_rate_constant_cm3_per_molecule_and_s": {"ωB97M-V": [-9.4, -9.3, -9.3, -9.2], "PW6B95-D3(BJ)": [-9.4, -9.3, -9.3, -9.2], "PBE0-D3(BJ)": [-9.4, -9.3, -9.3, -9.2], "r²SCAN-D4": [-9.4, -9.3, -9.3, -9.2], "range": [0.0, 0.0, 0.0, 0.0]}, "ωB97M-V_log10_chance_per_collision": [0.0, 0.0, 0.0, 0.0], "ωB97M-V_limited_at_300_°C_by": "the reactants' meeting, so this is only a ceiling, and the need to line up can make the real rate far lower", "ωB97M-V_tunnelling_factor_at_the_highest_saddle": [1.0, 1.0, 1.0, 1.0]}, "doubts": ["Some of these results are doubtful; see the notes after them."], "notes_on_the_results": {"doubts": ["Its highest saddle lies below the free reactants in electronic energy, where transition-state theory overstates the rate."]}, "run_times": ["search over shapes, conformers and spins, with the learned potential OrbMol-v2 (28 atoms): 76 s on 16 vCPUs (AMD EPYC).", "ωB97X-D3(BJ) relaxations and vibrations, and single points in four functionals, in PySCF (28 atoms): 3,054 s on 16 vCPUs (AMD EPYC).", "search over shapes, conformers and spins, with the learned potential OrbMol-v2, 3 runs (4 to 17 atoms): 13 to 36 s each on 4 vCPUs (AMD EPYC, Intel Xeon).", "ωB97X-D3(BJ) relaxations and vibrations, and single points in four functionals, in PySCF (4 atoms): 15 s on 4 vCPUs (AMD EPYC).", "ωB97X-D3(BJ) relaxations and vibrations, and single points in four functionals, in PySCF, 2 runs (15 to 17 atoms): 425 to 460 s each on 8 vCPUs (AMD EPYC, Intel Xeon).", "search for a reaction's path, with the learned potential OrbMol-v2 (32 atoms): 1,381 s on 16 vCPUs (AMD EPYC).", "ωB97X-D3(BJ) single points along a path, in PySCF (32 atoms): 820 s on 16 vCPUs (AMD EPYC).", "ωB97X-D3(BJ) saddle search and vibrations, and single points in four functionals, in PySCF (32 atoms): 4,395 s on 16 vCPUs (AMD EPYC).", "ωB97X-D3(BJ) relaxation of a complex, its vibrations, and single points in four functionals, in PySCF, 3 runs (32 atoms): 5,117 to 5,612 s each on 16 vCPUs (AMD EPYC, Intel Xeon)."]}